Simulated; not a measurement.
{"material": "amorphous Si₆₄Al₂₁Ta₁₅ oxynitride with 38% N", "family": "silicate, aluminate and oxynitride glasses", "design": {"Al": 21, "Mg": 0, "Sr": 0, "La": 0, "Y": 0, "Sc": 0, "Ta": 15, "Ti": 0, "nitrogen": 38}, "nominal_atomic_percent": {"Si": 24.1, "Al": 7.91, "Ta": 5.65, "O": 38.65, "N": 23.69}, "method": "One small cell of this glass, which a learned potential quenched from the melt. r²SCAN in the DFT code relaxed the atoms without spin, in a cell whose volume the potential had set, and HSE06 was run on the result. A gap lies between a cell's highest filled and lowest empty levels at Γ, so tail and defect states count. The formation energy is from the elements' crystals and O₂ and N₂ molecules, with no correction. The quench is many orders of magnitude faster than any real melt's, and the glass has no hydrogen or pores, so a deposited film may be denser or lighter. This composition may crystallise, unmix or lose nitrogen when it is really melted.", "check_against_measurements": "None of these values has been checked against measurements.", "atoms_in_the_cell": {"Al": 7, "N": 19, "O": 30, "Si": 19, "Ta": 4}, "shows_crystalline_order": false, "formation_energy_ev_per_atom": -2.114, "r2scan_gap_ev": 1.937, "hse06_gap_ev": 2.839, "relaxation": {"converged": true, "steps": 9, "energy_change_ev": -0.337, "largest_force_left_ev_per_angstrom": 0.01}, "structure_from_the_learned_potential": {"cubic_cell_side_angstrom": 10.046, "positions_angstrom": {"Al": [[6.156, 4.731, 1.024], [3.459, 6.79, 9.832], [3.91, 4.295, 3.375], [0.591, 2.262, 4.864], [8.469, 3.768, 9.262], [7.99, 8.508, 1.757], [3.524, 2.769, 5.353]], "N": [[4.422, 1.144, 8.995], [2.646, 3.856, 2.025], [6.604, 1.78, 5.707], [1.775, 6.785, 4.398], [8.894, 0.067, 1.739], [0.764, 4.088, 4.309], [5.107, 3.141, 0.778], [0.537, 1.903, 3.002], [4.066, 9.533, 6.846], [2.821, 3.671, 9.076], [6.67, 0.632, 0.458], [7.45, 5.203, 9.889], [9.362, 6.968, 9.189], [4.759, 2.837, 4.022], [6.98, 6.841, 7.561], [9.091, 7.009, 2.474], [6.775, 8.707, 5.755], [6.707, 7.965, 2.982], [1.863, 6.03, 9.577]], "O": [[1.31, 8.605, 8.122], [7.345, 1.05, 7.919], [2.032, 1.153, 8.23], [4.18, 0.639, 1.552], [6.027, 9.19, 8.296], [4.165, 5.992, 3.114], [0.573, 9.103, 3.502], [1.641, 10.042, 1.366], [1.477, 5.122, 6.881], [0.105, 4.333, 9.104], [4.6, 7.74, 4.937], [4.192, 2.47, 6.974], [5.466, 0.194, 3.98], [8.056, 3.415, 7.599], [3.395, 8.584, 0.17], [0.073, 4.425, 1.682], [8.405, 2.609, 0.522], [7.136, 1.924, 2.85], [3.972, 7.187, 8.19], [1.386, 7.16, 1.749], [9.33, 7.886, 6.64], [3.218, 4.555, 5.115], [7.895, 6.358, 4.899], [6.826, 5.226, 2.592], [4.451, 5.501, 0.49], [2.129, 1.815, 5.491], [8.893, 9.499, 8.751], [3.395, 8.53, 2.855], [7.276, 8.098, 0.086], [9.329, 1.789, 5.919]], "Si": [[5.148, 1.449, 0.503], [3.597, 3.984, 0.605], [1.042, 3.528, 2.667], [7.584, 6.48, 3.269], [7.987, 2.103, 6.703], [1.672, 5.178, 5.213], [3.413, 7.204, 3.813], [6.031, 1.766, 4.051], [0.393, 0.323, 2.413], [9.775, 8.265, 8.174], [5.96, 8.736, 4.26], [3.139, 9.474, 1.587], [3.254, 2.233, 8.346], [0.623, 7.495, 3.176], [1.559, 4.766, 8.493], [7.324, 9.723, 9.212], [7.874, 1.419, 1.452], [7.857, 7.413, 6.16], [7.656, 6.686, 9.163]], "Ta": [[5.258, 7.837, 6.988], [5.512, 0.841, 7.103], [2.924, 9.516, 8.397], [0.251, 6.016, 0.628]]}}, "structure_relaxed_by_dft": {"cubic_cell_side_angstrom": 10.046, "positions_angstrom": {"Al": [[6.198, 4.698, 1.042], [3.458, 6.784, 9.841], [3.927, 4.296, 3.366], [0.536, 2.302, 4.892], [8.469, 3.769, 9.27], [7.998, 8.506, 1.771], [3.506, 2.777, 5.347]], "N": [[4.391, 1.129, 9.017], [2.663, 3.846, 2.039], [6.592, 1.774, 5.714], [1.776, 6.756, 4.356], [8.906, 0.065, 1.745], [0.711, 4.105, 4.307], [5.122, 3.133, 0.767], [0.568, 1.889, 3.038], [4.059, 9.565, 6.82], [2.818, 3.664, 9.067], [6.665, 0.614, 0.484], [7.523, 5.243, 9.947], [9.373, 7.017, 9.179], [4.74, 2.81, 4.016], [6.967, 6.883, 7.585], [9.109, 6.981, 2.453], [6.775, 8.626, 5.717], [6.738, 7.921, 2.993], [1.859, 6.03, 9.58]], "O": [[1.32, 8.635, 8.112], [7.257, 1.113, 7.979], [2.046, 1.13, 8.192], [4.174, 0.648, 1.573], [5.986, 9.231, 8.29], [4.186, 6.002, 3.121], [0.59, 9.083, 3.481], [1.648, 10.044, 1.36], [1.475, 5.101, 6.87], [0.099, 4.339, 9.085], [4.588, 7.744, 4.935], [4.214, 2.453, 6.973], [5.48, 0.168, 3.979], [8.01, 3.456, 7.615], [3.42, 8.593, 0.164], [0.095, 4.404, 1.659], [8.369, 2.61, 0.53], [7.136, 1.916, 2.86], [4.035, 7.183, 8.196], [1.406, 7.143, 1.716], [9.349, 7.879, 6.614], [3.201, 4.555, 5.079], [7.949, 6.328, 4.906], [6.852, 5.182, 2.622], [4.453, 5.487, 0.498], [2.067, 1.937, 5.583], [8.85, 9.526, 8.665], [3.381, 8.524, 2.856], [7.259, 8.124, 0.071], [9.296, 1.783, 5.958]], "Si": [[5.149, 1.431, 0.515], [3.589, 3.976, 0.612], [1.043, 3.53, 2.68], [7.618, 6.438, 3.278], [7.955, 2.135, 6.72], [1.654, 5.169, 5.193], [3.4, 7.194, 3.809], [6.019, 1.754, 4.052], [0.407, 0.329, 2.427], [9.78, 8.286, 8.147], [5.954, 8.702, 4.231], [3.135, 9.476, 1.584], [3.256, 2.233, 8.336], [0.641, 7.485, 3.143], [1.551, 4.773, 8.484], [7.304, 9.741, 9.199], [7.872, 1.404, 1.467], [7.875, 7.386, 6.155], [7.688, 6.716, 9.183]], "Ta": [[5.302, 7.859, 6.971], [5.494, 0.873, 7.105], [2.954, 9.527, 8.386], [0.224, 5.991, 0.635]]}}, "run_times": ["a learned potential's quench at 7 K/ps in LAMMPS, 4 melts to a run, 4 runs (398 to 404 atoms): 4,246 to 4,411 s each on 4 vCPUs (AMD EPYC).", "a learned potential's quench of 6 small cells in LAMMPS (80 atoms): 305 s on 4 vCPUs (AMD EPYC).", "r²SCAN relaxation, 6 runs (77 to 82 atoms): 25 to 61 s each on 16 vCPUs (AMD EPYC, Intel Xeon).", "r²SCAN single point, 6 runs (77 to 82 atoms): 7 to 12 s each on 16 vCPUs (AMD EPYC, Intel Xeon).", "HSE06 single point, 6 runs (77 to 82 atoms): 13 to 21 s each on 16 vCPUs (AMD EPYC, Intel Xeon)."]}